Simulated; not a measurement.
{"series": "Adsorption of triazole on TiN(111)", "what_changes": "how the surface is ended", "about": "These values are gathered from the members' own records, and the series may have further members that aren't given here. A pair of members is compared in the methods that have both. The methods disagree on it if two put it in opposite orders, each by more than any stated margin, and it's otherwise too close to tell if one is within that margin. Signs are counted likewise. A percentage is null where the mean size is within the margin. Agreement between methods doesn't show that they're right.", "quantities": [{"quantity": "adsorption energy, in eV", "methods_and_checks": ["Plane-wave PAW DFT, with one adsorbate in a periodic slab's cell. A learned potential proposed the poses, r²SCAN+rVV10 relaxed the best, and the other functionals took its lowest structure, which they relaxed again on metals and left as it was elsewhere, so another form may be lower in them. Each value is for the lowest structure found in which the adsorbate stays whole, counted from the clean slab and the free adsorbate, and is negative for binding. A member that reacted in every start, or in effect in its lowest structure, is missing. Reactions weren't searched for and no barrier was calculated, so a member with no remark on a lower product may be only metastable too. Members can also differ in their cell, as each one's coverage shows, and unlike surfaces in their slab's thickness and in how fully they're ended."], "members": [{"member": "TiN(111), with a full layer of NH in the places of the next N", "note": "1.1 per nm²; hydrogen-bonded; its class is unchecked against measurements", "r²SCAN+rVV10": -0.55, "rev-vdW-DF2": -0.47, "vdW-DF2": -0.4}, {"member": "TiN(111), with a full layer of O in the places of the next N", "note": "1.1 per nm²; N bonded to the surface's Ti at 2.11 Å, with 3 Ti–N bonds of the slab opened; its class is unchecked against measurements", "r²SCAN+rVV10": -0.79, "rev-vdW-DF2": -0.71, "vdW-DF2": -1.3}, {"member": "TiN(111), with a full layer of O in the places of the next N, and H on one O in three", "note": "1.1 per nm²; hydrogen-bonded; its class is unchecked against measurements", "r²SCAN+rVV10": -0.93, "rev-vdW-DF2": -0.9, "vdW-DF2": -0.78}], "agreement": {"margin": 0.05, "all methods": {"on_each_member's_sign": {"agree": 3, "disagree": 0}, "on_each_pair's_order": {"agree": 2, "disagree": 1}}, "rev-vdW-DF2 against r²SCAN+rVV10": {"on_each_member's_sign": {"agree": 3, "disagree": 0}, "on_each_pair's_order": {"agree": 3, "disagree": 0}, "mean_difference": 0.0633, "mean_absolute_difference_as_percent_of_the_mean_size": 8.4, "mean_absolute_difference_in_changes_between_members_as_percent_of_their_mean_size": 13.2}, "vdW-DF2 against r²SCAN+rVV10": {"on_each_member's_sign": {"agree": 3, "disagree": 0}, "on_each_pair's_order": {"agree": 2, "disagree": 1}, "mean_difference": -0.07, "mean_absolute_difference_as_percent_of_the_mean_size": 35.7, "mean_absolute_difference_in_changes_between_members_as_percent_of_their_mean_size": 173.7}}}]}